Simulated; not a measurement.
{"formula": "BaScF5", "space_group": "C2/c", "property": "Bader charges", "method": {"name": "r²SCAN, with Bader's analysis of the density", "program": "our DFT code", "known_error": "In our tests on over 100 crystals, our DFT code's and VASP's mean charges of an element differed by 0.01 e in the median, and by about 0.3 e at most, in perchlorates, where our DFT code's match a calculation with all the electrons."}, "notes": ["A Bader charge is not an oxidation state: in a salt it's usually smaller, and in an alloy it also counts how the atoms share the space.", "Our own script averages the atoms' charges, and gives any maximum of the density on a bond between two like atoms of a non-metal or metalloid to those atoms.", "The remaining notes are on the crystal's structure and ground state.", "The gap of a halide in r²SCAN is typically 25 to 35% too narrow, by our tests."], "values": {"mean_charges_e": {"Ba": 1.74, "Sc": 2.27, "F": -0.8}, "mean_basin_volumes_Å3": {"Ba": 22.2, "Sc": 8.1, "F": 13.0}}, "structure": {"cell": {"a": 4.478, "b": 15.321, "c": 5.557, "beta": 91.59}, "sites": [["Ba", "4e", 0, 0.1666, 0.25], ["Sc", "4e", 0, 0.4272, 0.25], ["F", "4e", 0, 0.8793, 0.25], ["F", "8f", 0.0099, 0.3236, 0.0133], ["F", "8f", 0.2283, 0.4751, 0.5822]], "relaxed_in": "r²SCAN", "starting_structure": "a guess, made by putting other elements into another crystal's structure, and relaxing or resizing it with learned potentials"}, "ground_state": {"method": "r²SCAN", "program": "our DFT code", "energy_above_hull_meV_per_atom": 32, "magnetic_order": "none"}, "run_times": {"this_property": ["Our DFT code, r²SCAN single point with Bader charges (14 atoms, 216 k-points): 25 s on 4 vCPUs (AMD EPYC)."]}}